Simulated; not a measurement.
{"formula": "Zr5PtSb3", "space_group": "P6_3/mcm", "property": "orbital make-up of the electronic states", "method": {"name": "r²SCAN, with Löwdin's projections of the states", "program": "our DFT code", "known_error": "In our tests on 61 crystals, our DFT code and VASP agreed within 0.05 eV on a centre and 1 point on a share nine times in ten, but another choice of orbitals often changes a share by 10 to 60% of itself, and typically moves a centre by 0.1 eV, or by 0.3 for an early metal's d and 0.7 for a metal's p."}, "notes": ["Our DFT code projects the states on free atoms' orbitals, made orthogonal by Löwdin's method, and our own script averages over energy, so counts and shares are approximate.", "A shell's centre is the mean energy of the middle 80% of its filled states, over all its element's atoms, and its marks are the means around their 10% and 90% points. Its count includes its share of the bonds, so a formally empty shell has one too.", "Energies are from the Fermi level, and states are counted down to −12 eV, or −17 for Zr 4d, Sb 5s and Sb 5p. A shell may have gaps between its marks, so its centre is a mean and needn't be a level. Weight in a distant band can pull a mark far out, and the centre too.", "Densities of states are of both spins, and are converged to about 5%, except beside narrow peaks and in dips. Those at the Fermi level are averaged over about 0.1 eV, so beside a steep edge they take in its tail.", "The rest of the states lies in shells that aren't named, such as most elements' outer s, or in no orbital, as between the atoms. Most metals' empty p shells aren't projected on, so their neighbours' counts and shares take in part of that weight.", "These states are calculated without spin–orbit coupling, which would split Pt 5d and Sb 5p."], "values": {"filled_shells": {"Zr 4d": {"electrons_per_atom": 3.2, "centre_eV": -2.15, "lower_mark_eV": -5.8, "upper_mark_eV": -0.3}, "Pt 5d": {"electrons_per_atom": 8.9, "centre_eV": -3.9, "lower_mark_eV": -5.2, "upper_mark_eV": -1.9}, "Sb 5s": {"electrons_per_atom": 1.5, "centre_eV": -10.25, "lower_mark_eV": -11.1, "upper_mark_eV": -7.6}, "Sb 5p": {"electrons_per_atom": 3.6, "centre_eV": -3.62, "lower_mark_eV": -5.4, "upper_mark_eV": -1.7}}, "states_at_the_fermi_level_per_eV_per_atom": 0.55, "mean_states_per_eV_per_atom_in_ranges_from_the_fermi_level": {"−1.5 to 0 eV": 0.69, "−0.3 to 0 eV": 0.76, "0 to 0.3 eV": 0.36, "0 to 1.5 eV": 0.57}, "shares_at_the_fermi_level_percent": {"Zr 4d": 81, "Sb 5p": 5, "Pt 5d": 3, "Sb 5s": 1, "the rest": 10}, "states_at_the_fermi_level_per_eV_per_atom_of_its_element": {"Zr 4d": 0.79, "Pt 5d": 0.16, "Sb 5s": 0.012, "Sb 5p": 0.09}}, "structure": {"cell": {"a": 8.728, "c": 5.813}, "sites": [["Zr", "4d", "1/3", "2/3", 0], ["Zr", "6g", 0.2689, 0, 0.25], ["Pt", "2b", 0, 0, 0], ["Sb", "6g", 0.6135, 0, 0.25]], "relaxed_in": "r²SCAN", "starting_structure": "a guess, made by putting other elements into another crystal's structure, and relaxing or resizing it with learned potentials"}, "ground_state": {"method": "r²SCAN", "program": "our DFT code", "energy_above_hull_meV_per_atom": 0, "magnetic_order": "none"}, "notes_on_the_results": {"notes": ["Within 1.5 eV of the Fermi level the density of states, per eV and atom and averaged over about 0.1 eV, is highest (0.92) at −1.15 eV. It stays above half of that from −1.33 to +0.08 eV. Within 1.5 eV of the Fermi level it is lowest (0.30) at +0.30 eV."]}, "run_times": {"this_property": ["Our DFT code, r²SCAN single point with density of states (18 atoms, 150 k-points, 972-point k-mesh for the density of states): 35 s on 16 vCPUs (AMD EPYC)."]}}